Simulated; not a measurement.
{"series": "The ideal strength of WC-type crystals in uniaxial strain normal to (1 1 -2 0)", "what_changes": "the crystal", "about": "These values are gathered from the members' own records, and the series may have further members that aren't given here. A pair of members is compared in the methods that have both. The methods disagree on it if two put it in opposite orders, each by more than any stated margin, and it's otherwise too close to tell if one is within that margin. Signs are counted likewise. A percentage is null where the mean size is within the margin. Agreement between methods doesn't show that they're right.", "quantities": [{"quantity": "the peak stress, in GPa", "methods_and_checks": ["The ideal strength is the first peak of the true stress against the engineering strain, along a path that keeps the cell's periodicity and the symmetry that the load leaves. It is an upper bound for a crystal with no defects, and real ones usually fail far below it. Each functional followed its own path in VASP 6.6.1 (a patched build). Values of this sort haven't been checked against measurements."], "members": [{"member": "WC-type TaN", "r2SCAN": 72.5, "PBEsol": 71.8, "RPBE": 62.9}, {"member": "WC-type WC", "r2SCAN": 78.3, "PBEsol": 78.9, "RPBE": 70.9}], "agreement": {"margin": 0.2, "all methods": {"on_each_member's_sign": {"agree": 2, "disagree": 0}, "on_each_pair's_order": {"agree": 1, "disagree": 0}}, "PBEsol against r2SCAN": {"on_each_member's_sign": {"agree": 2, "disagree": 0}, "on_each_pair's_order": {"agree": 1, "disagree": 0}, "mean_difference": -0.05, "mean_absolute_difference_as_percent_of_the_mean_size": 0.9, "mean_absolute_difference_in_changes_between_members_as_percent_of_their_mean_size": 22.4}, "RPBE against r2SCAN": {"on_each_member's_sign": {"agree": 2, "disagree": 0}, "on_each_pair's_order": {"agree": 1, "disagree": 0}, "mean_difference": -8.5, "mean_absolute_difference_as_percent_of_the_mean_size": 11.3, "mean_absolute_difference_in_changes_between_members_as_percent_of_their_mean_size": 37.9}}}, {"quantity": "the strain at the peak, in per cent", "methods_and_checks": ["The ideal strength is the first peak of the true stress against the engineering strain, along a path that keeps the cell's periodicity and the symmetry that the load leaves. It is an upper bound for a crystal with no defects, and real ones usually fail far below it. Each functional followed its own path in VASP 6.6.1 (a patched build). Values of this sort haven't been checked against measurements."], "members": [{"member": "WC-type TaN", "r2SCAN": 27.0, "PBEsol": 27.0, "RPBE": 27.0}, {"member": "WC-type WC", "r2SCAN": 27.0, "PBEsol": 27.0, "RPBE": 27.0}], "agreement": {"margin": 2.0, "all methods": {"on_each_member's_sign": {"agree": 2, "disagree": 0}, "on_each_pair's_order": {"agree": 0, "disagree": 0, "too_close_to_tell": 1}}, "PBEsol against r2SCAN": {"on_each_member's_sign": {"agree": 2, "disagree": 0}, "on_each_pair's_order": {"agree": 0, "disagree": 0, "too_close_to_tell": 1}, "mean_difference": 0.0, "mean_absolute_difference_as_percent_of_the_mean_size": 0.0, "mean_absolute_difference_in_changes_between_members_as_percent_of_their_mean_size": null}, "RPBE against r2SCAN": {"on_each_member's_sign": {"agree": 2, "disagree": 0}, "on_each_pair's_order": {"agree": 0, "disagree": 0, "too_close_to_tell": 1}, "mean_difference": 0.0, "mean_absolute_difference_as_percent_of_the_mean_size": 0.0, "mean_absolute_difference_in_changes_between_members_as_percent_of_their_mean_size": null}}}]}